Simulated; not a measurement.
{"step": "ring-C6* → chain-C6*", "abbreviations": {"ring-C6": "a ring of bare carbon atoms, C6", "chain-C6": "a chain of bare carbon atoms, C6"}, "face": "δ-Ni₂Si(100)", "method": "r²SCAN+rVV10 single points in two plane-wave PAW programs, our DFT code and VASP 6.6.1 (at 600 eV, mostly on its GW or hard potentials, with real-space projectors and from a rough start in RPBE), on a saddle and the minima on its two sides, as rev-vdW-DF2 made them from a learned potential's path. They share the slab of 72 atoms, the k-mesh and the smearing. Both values are without spin, so that they can be compared. rev-vdW-DF2 found no moment at the saddle, though r²SCAN may have a lower, magnetic state. The minima needn't be the lowest states of the reactants and products, and a star marks what is adsorbed. This tests the programs, and says nothing of the functional's own error.", "bonded": {"before": "C to 1 Ni and 1 Si (×2); C to 1 Ni (×4)", "top": "C to 1 Ni and 1 Si (×2); C to 1 Ni (×4)", "after": "C to 1 Ni and 1 Si (×2); C to 1 Ni (×4)"}, "top_above_the_minimum_before_it_eV": {"our DFT code": 0.261, "VASP": 0.268, "difference": "0.007 eV, 2.6% of their mean size"}, "top_above_the_minimum_after_it_eV": {"our DFT code": 0.827, "VASP": 0.827, "difference": "0.000 eV, 0.0% of their mean size"}, "run_times": ["r²SCAN+rVV10 single point on a slab in our DFT code, with a search for lower electronic states, 3 runs (78 atoms): 138 to 580 s each on 16 vCPUs (AMD EPYC, Intel Xeon)."]}